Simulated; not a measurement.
{"subject": "a clean grain boundary", "material": "NiSi (MnP type)", "boundary": "(210) twin boundary", "method": "Plane-wave PAW DFT in our DFT code, at 0 K, without vibrations or spin–orbit coupling. The cell is a periodic bicrystal of 104 atoms, with two equivalent boundaries about 13 Å apart. r²SCAN relaxed its atoms (to 0.01 eV/Å, from a shaken start in place of the program's test for saddles) and its third vector, with the other two held at r²SCAN's bulk lattice. The boundary's energy is the bicrystal's excess over the perfect crystal, on the same k-points in the plane. The work of separation is the energy to part one boundary into two faces in 2 times its repeat, so it has no plastic work and no larger reconstruction. The faces are as the cut leaves them, and may keep part of the boundary. They may also be rough, or rebuild within that repeat as they relax. r²SCAN relaxed the faces on a coarser mesh, and their energy is on one as fine as the bicrystal's. The values in PBEsol and RPBE are single points on r²SCAN's structures, scaled evenly to each method's own bulk volume. The bicrystal's mesh has 80 k-points, a Gaussian smearing of 0.15 eV is extrapolated to none, and the smooth cutoff's middle is 480 eV in r²SCAN, 450 eV in PBEsol and 450 eV in RPBE. The search for lower electronic states was on for these energies.", "search": "Potentials only proposed the structures. 1,428 trials, many with annealing, varied the grains' slide and the boundary's number of atoms, in repeats of up to 2 coincidence cells, at the crystal's own composition. Most ran on the learned potential NEP89, and the learned potential PET-MAD ranked the best. The first two searches, which were independent, ended on the same energy. r²SCAN relaxed 3 candidates, and this is the lowest that ended soundly, or the simplest within 0.003 J/m² plus 0.7% of it. The cut is the weakest that the potential found in 700 trials, in the boundary's own repeat and a larger one. It tried flat and wavy cuts, and others from annealing which side each atom goes to, on a fitted count of broken bonds.", "lab_check": "Our energies of conducting compounds' boundaries have no lab check, as we found no usable measurement.", "our_tests": "These are of samples from all our crystals. Of 62 boundaries searched again, about three times as long and from other seeds, 4 fell by 3 to 5% in energy and no other by over 1%. In 30, grains 1.7 times as thick changed the energy by 1.3% on average (at most 6.5%), and the excess volume by 0.03 Å (10% of its mean). Relaxing 13 again, with no symmetry and the program's own tolerances and test for saddles, left 12 within 0.5%, while one grain of the other transformed. On six, VASP's r²SCAN was within 3% of our DFT code's in the work of separation, and in the energy within 4%, or 0.003 J/m² for a twin of 0.02.", "doubts": ["Its work of separation is an upper bound, as a larger repeat or a further search may find a weaker cut."], "geometry": {"relation": "The upper grain is the lower one turned by 180° about the boundary's normal.", "disorientation_deg": 75, "lower_grain's_directions": {"x": "[001]", "y": "[1-20]"}, "r²SCAN_lattice_constants_A": [5.111, 3.345, 5.569], "space_group": "Pnma", "in_series": ["twins by 180° about the boundary's normal"]}, "boundary_energy_J_m2": {"r²SCAN": 0.712, "PBEsol": 0.779, "RPBE": 0.658}, "work_of_separation_J_m2": {"r²SCAN": 3.08, "PBEsol": 3.27, "RPBE": 2.41}, "agreement": "The methods agree on the sign of the boundary's energy, and span 17% of r²SCAN's value. The methods agree on the sign of the work of separation, and span 28% of r²SCAN's value.", "r²SCAN_plain_faces": {"about": "r²SCAN relaxed the perfect crystal's slab, 14 Å thick or more and in its smallest repeat, at the flat cut on this plane that the potential found weakest. Where the grains' planes differ, it's the mean of their two slabs. The work to those faces is the work of that cleaving less the boundary's energy.", "work_of_cleaving_the_perfect_crystal_J_m2": 3.85, "work_of_separation_to_those_faces_J_m2": 3.14}, "r²SCAN_form": {"about": "A bond joins unlike atoms within 2.94 Å, so any between like atoms go uncounted. An atom is disturbed if its nearest shells, of twelve or more atoms, lie, as a root mean square, over a tenth of the shortest bond from their places in either grain. A hole's radius is the distance from its middle to the nearest nucleus. Counts are for one boundary.", "excess_volume_A3_per_A2": 0.18, "repeat_in_coincidence_cells": 1, "repeat's_area_A2": 46.9, "the_boundary's_plane_is": "a mirror", "disturbed_atoms_per_nm2": 34.1, "net_bonds_missing_per_nm2": 8.5, "bonds_cut_in_separation_per_nm2": 21.3, "shortest_distances_A": {"bicrystal": {"Ni–Ni": 2.53, "Ni–Si": 2.25, "Si–Si": 2.56}, "bulk": {"Ni–Ni": 2.64, "Ni–Si": 2.26, "Si–Si": 2.65}}, "roomiest_hole's_radius_A": {"bicrystal": 2.26, "bulk": 1.93}}, "r²SCAN_sites": {"about": "The 6 most disturbed of the boundary's unlike sites, and then the bulk's.", "columns": ["element", "height_over_the_boundary_A", "in_each_repeat", "bonds", "shortest_bond_A", "mean_bond_A", "voronoi_volume_A3", "bader_charge_e"], "rows": [["Si", 0.0, 2, 6, 2.26, 2.27, 12.3, 0.57], ["Ni", 0.0, 2, 6, 2.26, 2.3, 11.2, -0.7], ["Ni", 1.27, 4, 5, 2.26, 2.3, 12.3, -0.46], ["Si", 1.4, 4, 5, 2.26, 2.33, 13.3, 0.51], ["Si", 1.71, 4, 6, 2.31, 2.36, 13.3, 0.47], ["Ni", 2.14, 4, 6, 2.26, 2.32, 11.3, -0.57], ["Ni", "bulk", null, 6, 2.26, 2.34, 11.5, -0.53], ["Si", "bulk", null, 6, 2.26, 2.34, 12.3, 0.53]]}, "r²SCAN_other_forms": [{"repeat_in_coincidence_cells": 1, "boundary_energy_J_m2": 0.8, "excess_volume_A3_per_A2": 0.01}, {"repeat_in_coincidence_cells": 1, "boundary_energy_J_m2": 0.838, "excess_volume_A3_per_A2": 0.07}], "r²SCAN_structure": {"about": "The relaxed bicrystal, in Cartesian Å. One boundary lies at z = 13.38, and the other at about 0.", "cell": [[5.569, 0.0, 0.0], [0.0, 8.418, 0.0], [0.0, 0.0, 26.751]], "atoms": ["Si 2.14 6.47 0.00", "Si 0.64 2.26 0.00", "Ni 1.78 0.28 0.00", "Ni 1.00 4.49 0.00", "Ni 4.55 3.13 1.27", "Ni 3.80 7.34 1.27", "Si 3.29 1.25 1.40", "Si 5.06 5.46 1.40", "Si 2.34 3.61 1.71", "Si 0.44 7.82 1.71", "Ni 1.08 1.64 2.14", "Ni 1.71 5.85 2.14", "Ni 4.53 0.44 3.19", "Ni 3.83 4.65 3.19", "Si 3.22 6.95 3.45", "Si 5.13 2.74 3.45", "Si 2.36 0.98 3.89", "Si 0.43 5.19 3.89", "Ni 1.04 7.52 4.06", "Ni 1.74 3.31 4.06", "Ni 4.50 6.22 5.20", "Ni 3.85 2.01 5.20", "Si 5.12 0.10 5.46", "Si 3.23 4.31 5.46", "Si 0.49 2.56 5.88", "Si 2.29 6.77 5.88", "Ni 1.04 4.85 6.16", "Ni 1.74 0.65 6.16", "Ni 3.83 7.77 7.22", "Ni 4.53 3.56 7.22", "Si 5.08 5.86 7.49", "Si 3.28 1.65 7.49", "Si 0.45 8.32 7.92", "Si 2.34 4.11 7.92", "Ni 1.07 2.20 8.18", "Ni 1.72 6.40 8.18", "Ni 4.53 0.90 9.31", "Ni 3.82 5.11 9.31", "Si 3.21 7.44 9.49", "Si 5.14 3.23 9.49", "Si 0.44 5.68 9.93", "Si 2.35 1.47 9.93", "Ni 1.04 7.98 10.19", "Ni 1.74 3.77 10.19", "Ni 4.49 6.77 11.23", "Ni 3.86 2.57 11.23", "Si 3.23 4.81 11.67", "Si 5.12 0.60 11.67", "Si 2.28 7.16 11.97", "Si 0.51 2.96 11.97", "Ni 1.01 5.29 12.11", "Ni 1.77 1.08 12.11", "Si 3.43 1.95 13.38", "Si 4.93 6.16 13.38", "Ni 3.79 8.14 13.38", "Ni 4.57 3.93 13.38", "Ni 1.01 5.29 14.64", "Ni 1.77 1.08 14.64", "Si 2.28 7.16 14.78", "Si 0.51 2.96 14.78", "Si 3.23 4.81 15.08", "Si 5.12 0.60 15.08", "Ni 4.49 6.77 15.52", "Ni 3.86 2.57 15.52", "Ni 1.04 7.98 16.56", "Ni 1.74 3.77 16.56", "Si 2.35 1.47 16.83", "Si 0.44 5.68 16.83", "Si 3.21 7.44 17.26", "Si 5.14 3.23 17.26", "Ni 4.53 0.90 17.44", "Ni 3.82 5.11 17.44", "Ni 1.07 2.20 18.58", "Ni 1.72 6.40 18.58", "Si 0.45 8.32 18.83", "Si 2.34 4.11 18.83", "Si 5.08 5.86 19.26", "Si 3.28 1.65 19.26", "Ni 4.53 3.56 19.53", "Ni 3.83 7.77 19.53", "Ni 1.74 0.65 20.59", "Ni 1.04 4.85 20.59", "Si 0.49 2.56 20.87", "Si 2.29 6.77 20.87", "Si 5.12 0.10 21.29", "Si 3.23 4.31 21.29", "Ni 4.50 6.22 21.55", "Ni 3.85 2.01 21.55", "Ni 1.04 7.52 22.69", "Ni 1.74 3.31 22.69", "Si 2.36 0.98 22.87", "Si 0.43 5.19 22.87", "Si 5.13 2.74 23.30", "Si 3.22 6.95 23.30", "Ni 4.53 0.44 23.56", "Ni 3.83 4.65 23.56", "Ni 1.08 1.64 24.61", "Ni 1.71 5.85 24.61", "Si 2.34 3.61 25.04", "Si 0.44 7.82 25.04", "Si 3.29 1.25 25.35", "Si 5.06 5.46 25.35", "Ni 4.55 3.13 25.49", "Ni 3.80 7.34 25.49"]}, "run_times": ["search for the boundary's low forms, on the learned potential NEP89 (in LAMMPS) and the learned potential PET-MAD, 2 runs: 1,118 to 1,153 s each on 16 vCPUs (AMD EPYC).", "r²SCAN relaxation of the bulk, in our DFT code (8 atoms): 140 s on 16 vCPUs (AMD EPYC).", "r²SCAN relaxation of one form of the boundary, with single points of it and of the perfect crystal, in our DFT code, 3 runs (96 to 104 atoms): 258 to 455 s each on 16 vCPUs (AMD EPYC).", "r²SCAN single points of the bicrystal and the perfect crystal, in our DFT code (104 atoms): 471 s on 32 vCPUs (AMD EPYC).", "search for the weakest cut, on the learned potential PET-MAD, 2 runs (104 to 208 atoms): 137 to 227 s each on 16 vCPUs (AMD EPYC, Intel Xeon).", "r²SCAN relaxation and single point of the cleaved cell, in our DFT code, 2 runs (104 atoms): 632 to 979 s each on 32 vCPUs (AMD EPYC).", "search for the weakest cut, by annealing on broken bonds and then on the learned potential PET-MAD, 2 runs (104 to 208 atoms): 198 to 576 s each on 16 vCPUs (AMD EPYC, Intel Xeon).", "r²SCAN relaxation and single point of the cleaved cell, in our DFT code, 2 runs (56 to 208 atoms): 31 to 84 s each on one H100.", "PBEsol relaxation of the bulk, in our DFT code (8 atoms): 64 s on 16 vCPUs (AMD EPYC).", "PBEsol single points of the bicrystal and the perfect crystal, in our DFT code (104 atoms): 352 s on 16 vCPUs (AMD EPYC).", "PBEsol single point of the cleaved cell, in our DFT code (208 atoms): 43 s on one H100.", "RPBE relaxation of the bulk, in our DFT code (8 atoms): 64 s on 16 vCPUs (AMD EPYC).", "RPBE single points of the bicrystal and the perfect crystal, in our DFT code (104 atoms): 346 s on 16 vCPUs (Intel Xeon).", "RPBE single point of the cleaved cell, in our DFT code (208 atoms): 39 s on one H100.", "r²SCAN single points of the bicrystal and the perfect crystal, in our DFT code, 2 runs (96 atoms): 837 to 1,502 s each on 16 vCPUs (AMD EPYC).", "search for the perfect crystal's weakest flat cut, on the learned potential PET-MAD (56 atoms): 31 s on 8 vCPUs (AMD EPYC)."]}